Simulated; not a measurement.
{"material": "Fdd2 Y₃Ge₅(001) on P4/nmm ThOSe(001)", "family": "metals on semiconductors and insulators", "design": {"substrate": "ThOSe", "film": "Y3Ge5", "fit": 1}, "method": "One abrupt interface between two stoichiometric slabs in vacuum, at 0 K, with the film strained to the substrate. Indices are on the axes of each space group's standard setting. Each crystal was relaxed beforehand in r²SCAN+rVV10 in VASP. The learned potential PET-MAD ranked its faces and endings, and with D3 chose the arrangement, and but for magnetic metals and some other magnets set the film's thinning and inner displacements and each slab's far face, which DFT holds as they are. r²SCAN+rVV10 in our DFT code (PAW, 480 eV, dipole correction) relaxed up to 6 Å on each side of the interface, and the same atoms of each slab alone, for up to three pairs of endings. The values are those of the pair with the highest work of separation less the cost of its two cuts, which is the potential's less what the bare slabs gain in DFT. Band edges are those of the unstrained bulk crystals in HSE06, plus any spin–orbit shift from r²SCAN in VASP, lined up by the atoms' potentials in each slab's middle, and followed to the interface along any field there.", "check_against_measurements": {"summary": "The barriers were compared with published measurements on 249 pairs, whatever face was measured and with a pair's two barriers related by its measured gap, and were 0.45 eV off for electrons and 0.53 for holes (root mean square), with the largest misses on wide gaps. Their differences between two substrates under one metal beat predicting none, though for electrons only narrowly without the gaps of over 5 eV, but those between two metals on one substrate didn't: they were 0.44 eV off against 0.38, though 70% of those measured at 0.2 eV or more had the right sign. The works were compared with those of 62 pairs, mostly from liquid drops on ceramics or glass and then raised by 28% (the median by which the solid metals' calculated surface energies exceed their liquids' measured surface tensions), and were 0.76 J/m² too high on average, most of all on nitrides, SiC and diamond, and their differences were worse than predicting none (1.04 against 0.54 J/m²). The dipole is unchecked. Where two metals' barriers were calculated to differ by 0.65 eV or more, the measured difference was typically a third of that, so a ranking of metals is the calculation's, and may not hold in real contacts. The 25 electron barriers that were calculated at 0.6 eV or less, with 1.5 eV or more for holes, were 0.5 eV too low on average. About a fifth of the library was added after this comparison: most of its magnets, ordered alloys and semimetals, every crystal of over 24 atoms, and those with Pr, Nd or a noble gas. Eleven electron barriers with those metals, seven of them Cr's, were then 0.77 eV off, or 0.43 without Cr on BN, which was 2.2 eV too low. Three more were stopped unfinished.", "properties": {"electron barrier": {"bar": "missed, with an error in a change of substrate of 0.63 eV, against a bar of 0.40 and 1.31 for predicting no change", "least_change_taken_as_resolved": "0.65 eV"}, "hole barrier": {"bar": "missed, with an error in a change of substrate of 0.80 eV, against a bar of 0.40 and 1.71 for predicting no change", "least_change_taken_as_resolved": "0.8 eV"}}, "failed": {"a barrier's change between two metals on one substrate": "an error of 0.44 eV, against a bar of 0.40 and 0.38 for predicting no change", "work of separation": "an error in a change of 1.04 J/m², against a bar of 0.45 and 0.54 for predicting no change"}}, "known_limit": "Against measurements of liquid metals on crystals with a gap, this method's works of separation did worse than predicting no change. They are those of ideal, clean faces, and can be many times the measured ones, above all on diamond, SiC and nitrides.", "warnings": ["Nothing tests how far the two crystals would react in time, or whether this interface could be grown. Other faces, endings or oxygen contents can give very different values."], "caution": "Some of these results are doubtful; see the notes after them.", "substrate": {"formula": "ThOSe", "space_group": "P4/nmm", "lattice_lengths_A": [4.03, 4.03, 7.042], "face": "(001)", "cells_in_the_ending": 1, "outer_planes_before_relaxing": "Se, Th at 1.2 Å, O₂ at 2.5 Å", "on_the_relaxed_bare_face": "each element's outermost atom lies at a depth of 0.0 Å for Se, 1.3 Å for Th and 2.6 Å for O", "hse06_gap_eV": 1.31, "r2scan_rvv10_gap_without_spin_orbit_coupling_eV": 1.17, "spin_orbit_coupling_included": true, "bare_ionisation_energy_eV": 6.3, "bare_electron_affinity_eV": 4.99}, "film": {"formula": "Y3Ge5", "space_group": "Fdd2", "lattice_lengths_A": [5.744, 17.311, 13.691], "face": "(001)", "cells_in_the_ending": 1, "outer_planes_before_relaxing": "Ge₂, Ge at 0.5 Å, Y₃ at 1.4 Å, Ge₂ at 2.5 Å", "on_the_relaxed_bare_face": "each element's outermost atom lies at a depth of 0.0 Å for Ge and 1.2 Å for Y", "note": "The lattice lengths are the unstrained crystal's, and the bare levels the strained film's.", "bare_work_function_eV": 4.4}, "fit": "1 cell of Y₃Ge₅(001) on 3 of ThOSe(001), with [100] along [110], in 48.7 Å² and 104 atoms; the film is strained by −0.8% and −1.2% in the plane and +0.7% along its normal", "values": {"electron_barrier_eV": -0.1, "hole_barrier_eV": 1.41, "work_of_separation_J_per_m2": 0.82, "shortest_distance_across_A": 2.96, "interface_dipole_eV": -0.49}, "standard_errors": {"electron_barrier_eV": 0.2, "hole_barrier_eV": 0.2, "interface_dipole_eV": 0.2}, "definitions": {"electron_barrier_eV": "The substrate's conduction edge less the Fermi level.", "hole_barrier_eV": "The Fermi level less the substrate's valence edge.", "work_of_separation_J_per_m2": "The energy to part the interface into two relaxed slabs, with the film still strained.", "shortest_distance_across_A": "The shortest distance between an atom of the substrate and one of the film.", "interface_dipole_eV": "How far joining raises the film's levels against the substrate's, from where a common vacuum level puts them.", "standard_errors": "Rough allowances for tied endings, a field in a slab, charge in r²SCAN's bands or a semimetal's gap on the k-mesh. They aren't statistical, and leave out the method's own error."}, "search": ["the learned potential PET-MAD, with D3's dispersion, relaxed 32 placings, and has a work of separation of 0.82 J/m² for this one", "ThOSe ends, before relaxing and in one cell of its face, in Se, Th at 1.2 Å, O₂ at 2.5 Å", "Y₃Ge₅ ends, before relaxing and in one cell of its face, in Ge₂, Ge at 0.5 Å, Y₃ at 1.4 Å, Ge₂ at 2.5 Å"], "other_endings": [], "bonding": "shortest distance across 2.96 Å (Y–Se, the film's atom first); contacts within 1.17 times their covalent radii and 0.7 Å of both atoms' shortest: Y–Se 6.2 per nm² at 2.96–3.00 Å, Ge–Th 4.1 per nm² at 3.21 Å", "structure": {"cell_A": [[4.03, 4.03, 0.0], [-8.06, 4.03, 0.0], [0.0, 0.0, 56.0]], "symbols": "Se Th O O Th Se Se Th O O Th Se Se Th O O Th Se Se Th O O Th Se Se Th O O Th Se Se Th O O Th Se Se Th O O Th Se Se Th O O Th Se Se Th O O Th Se Se Th O O Th Se Se Th O O Th Se Se Th O O Th Se Ge Ge Y Y Y Ge Ge Ge Ge Ge Y Y Y Ge Ge Ge Ge Ge Y Y Y Ge Ge Ge Ge Ge Y Y Y Ge Ge Ge", "substrate_atoms": 72, "positions_from_the_learned_potential_A": [[-2.02, 4.03, 7.51], [-4.03, 6.04, 8.8], [-4.03, 4.03, 10.09], [-2.01, 6.05, 10.09], [-2.02, 4.03, 11.41], [-4.03, 6.05, 12.62], [-2.02, 4.03, 14.56], [-4.03, 6.05, 15.79], [-4.03, 4.03, 17.11], [-2.02, 6.05, 17.11], [-2.02, 4.03, 18.44], [-4.03, 6.05, 19.66], [-2.02, 4.03, 21.61], [-4.03, 6.05, 22.83], [-4.03, 4.03, 24.16], [-2.02, 6.05, 24.16], [-2.02, 4.03, 25.48], [-4.03, 6.05, 26.7], [-2.02, 4.03, 28.65], [-4.02, 6.04, 29.84], [-4.03, 4.03, 31.2], [-2.01, 6.05, 31.2], [-2.02, 4.03, 32.49], [-4.09, 6.12, 33.74], [-6.05, 4.03, 7.51], [-0.0, 2.01, 8.8], [-8.06, 4.03, 10.09], [-6.04, 6.05, 10.09], [-6.05, 4.03, 11.41], [-0.0, 2.02, 12.62], [-6.05, 4.03, 14.56], [-0.0, 2.02, 15.79], [0.0, 0.0, 17.11], [2.02, 2.02, 17.11], [-6.05, 4.03, 18.44], [-0.0, 2.02, 19.66], [-6.05, 4.03, 21.61], [-0.0, 2.02, 22.83], [0.0, 0.0, 24.16], [2.02, 2.02, 24.16], [-6.05, 4.03, 25.48], [-0.0, 2.02, 26.7], [-6.05, 4.03, 28.65], [-0.0, 2.01, 29.82], [0.0, 0.01, 31.17], [2.01, 2.01, 31.17], [-6.04, 4.03, 32.49], [0.0, 2.02, 33.79], [2.01, 4.03, 7.51], [-0.0, 6.04, 8.8], [0.0, 4.03, 10.09], [-2.01, 2.02, 10.09], [2.02, 4.03, 11.41], [-4.03, 2.02, 12.62], [2.02, 4.03, 14.56], [-4.03, 2.02, 15.79], [-0.0, 4.03, 17.11], [-2.02, 2.02, 17.11], [2.02, 4.03, 18.44], [-4.03, 2.02, 19.66], [2.02, 4.03, 21.61], [-4.03, 2.02, 22.83], [-0.0, 4.03, 24.16], [-2.02, 2.02, 24.16], [2.02, 4.03, 25.48], [-4.03, 2.02, 26.7], [2.02, 4.03, 28.65], [-4.04, 2.02, 29.84], [0.0, 4.02, 31.17], [-2.01, 2.01, 31.17], [2.02, 4.03, 32.39], [0.07, 5.97, 33.74], [-2.12, 2.12, 48.49], [-5.95, 5.95, 48.48], [0.07, 4.02, 47.45], [3.94, 4.06, 47.45], [-4.03, 4.04, 47.24], [-2.02, 6.05, 46.56], [-1.79, 2.03, 46.05], [1.78, 2.01, 46.05], [-4.01, 6.14, 44.97], [-0.02, 5.96, 44.97], [-6.09, 4.02, 43.9], [-1.97, 4.05, 43.9], [2.01, 4.04, 43.81], [-0.0, 2.02, 43.0], [-4.04, 5.54, 42.48], [-4.03, 2.53, 42.48], [-0.04, 4.1, 41.54], [-3.99, 8.01, 41.53], [-1.96, 2.01, 40.36], [1.95, 2.03, 40.36], [-2.02, 6.05, 40.37], [-4.03, 4.04, 39.77], [0.13, 4.09, 39.09], [3.89, 3.98, 39.08], [-5.92, 4.04, 38.07], [-2.15, 4.02, 38.07], [-3.99, 6.0, 36.67], [-4.08, 2.07, 36.67], [-0.0, 2.02, 36.77], [2.01, 4.03, 37.35], [-6.13, 4.06, 35.72], [-1.94, 4.01, 35.73]], "relaxed_positions_A": [[-2.02, 4.03, 7.51], [-4.03, 6.04, 8.8], [-4.03, 4.03, 10.09], [-2.01, 6.05, 10.09], [-2.02, 4.03, 11.41], [-4.03, 6.05, 12.62], [-2.02, 4.03, 14.56], [-4.03, 6.05, 15.79], [-4.03, 4.03, 17.11], [-2.02, 6.05, 17.11], [-2.02, 4.03, 18.44], [-4.03, 6.05, 19.66], [-2.02, 4.03, 21.61], [-4.03, 6.05, 22.83], [-4.03, 4.03, 24.16], [-2.02, 6.05, 24.16], [-2.02, 4.03, 25.48], [-4.03, 6.05, 26.7], [-2.02, 4.03, 28.65], [-4.02, 6.04, 29.86], [-4.03, 4.03, 31.21], [-2.02, 6.05, 31.21], [-2.02, 4.03, 32.53], [-4.09, 6.11, 33.75], [-6.05, 4.03, 7.51], [-0.0, 2.01, 8.8], [-8.06, 4.03, 10.09], [-6.04, 6.05, 10.09], [-6.05, 4.03, 11.41], [0.0, 2.02, 12.62], [-6.05, 4.03, 14.56], [0.0, 2.02, 15.79], [0.0, 0.0, 17.11], [2.02, 2.02, 17.11], [-6.05, 4.03, 18.44], [0.0, 2.02, 19.66], [-6.05, 4.03, 21.61], [0.0, 2.02, 22.83], [0.0, 0.0, 24.16], [2.02, 2.02, 24.16], [-6.05, 4.03, 25.48], [0.0, 2.02, 26.7], [-6.05, 4.03, 28.65], [-0.0, 2.02, 29.84], [0.0, 0.01, 31.17], [2.01, 2.01, 31.17], [-6.04, 4.03, 32.53], [-0.0, 2.02, 33.79], [2.01, 4.03, 7.51], [-0.0, 6.04, 8.8], [0.0, 4.03, 10.09], [-2.01, 2.02, 10.09], [2.02, 4.03, 11.41], [-4.03, 2.02, 12.62], [2.02, 4.03, 14.56], [-4.03, 2.02, 15.79], [0.0, 4.03, 17.11], [-2.02, 2.02, 17.11], [2.02, 4.03, 18.44], [-4.03, 2.02, 19.66], [2.02, 4.03, 21.61], [-4.03, 2.02, 22.83], [0.0, 4.03, 24.16], [-2.02, 2.02, 24.16], [2.02, 4.03, 25.48], [-4.03, 2.02, 26.7], [2.02, 4.03, 28.65], [-4.04, 2.02, 29.86], [-0.0, 4.02, 31.17], [-2.01, 2.02, 31.17], [2.01, 4.03, 32.43], [0.06, 5.98, 33.75], [-2.12, 2.12, 48.53], [-5.95, 5.94, 48.52], [0.08, 4.01, 47.5], [3.94, 4.05, 47.5], [-4.03, 4.03, 47.28], [-2.02, 6.05, 46.6], [-1.79, 2.03, 46.09], [1.78, 2.01, 46.09], [-4.01, 6.14, 45.01], [-0.02, 5.96, 45.02], [-6.09, 4.02, 43.95], [-1.97, 4.05, 43.95], [2.01, 4.03, 43.85], [-0.0, 2.02, 43.04], [-4.04, 5.54, 42.52], [-4.02, 2.53, 42.52], [-0.04, 4.09, 41.58], [-3.99, 8.01, 41.58], [-1.94, 1.99, 40.4], [1.94, 2.05, 40.4], [-2.02, 6.05, 40.38], [-4.03, 4.04, 39.69], [0.12, 4.08, 39.13], [3.91, 3.99, 39.13], [-5.94, 4.04, 38.09], [-2.12, 4.02, 38.09], [-3.96, 5.99, 36.71], [-4.1, 2.07, 36.71], [-0.0, 2.02, 36.78], [2.01, 4.03, 37.43], [-6.12, 4.07, 35.73], [-1.94, 4.0, 35.73]], "largest_force_eV_per_A": 0.021}, "notes_on_the_results": {"warnings": ["The Fermi level has reached r²SCAN's own conduction band, whose carriers hold it back, so the barriers are less sure. The edges are read just behind the relaxed atoms.", "A negative barrier's size isn't reliable, since the edges were corrected after the charge had settled, and the k-mesh misses the band's extremum. It means that there is little or no barrier, and that the other is about the gap.", "The joined cell has rearranged, moving an atom of Ge in Y₃Ge₅ by 1.3 Å, and another search could end elsewhere.", "Alone, the slab of Y₃Ge₅ has rearranged, moving an atom of Ge by 1.3 Å, much as in the joined cell. Its bare levels are that slab's, and the work is measured against it."]}, "run_times": ["structure search with the learned potential PET-MAD and D3 (104 atoms): 169 s on 16 vCPUs (AMD EPYC).", "r²SCAN+rVV10 potentials and edges of a bulk crystal in our DFT code (6 atoms): 6 s on 16 vCPUs (AMD EPYC).", "HSE06 band edges of a bulk crystal in our DFT code (6 atoms): 9 s on 16 vCPUs (AMD EPYC).", "r²SCAN+rVV10 relaxation of a slab in our DFT code, 3 runs (32 to 104 atoms): 100 to 762 s each on 16 vCPUs (Intel Xeon).", "r²SCAN+rVV10 single point of a slab in our DFT code, 3 runs (32 to 104 atoms): 45 to 262 s each on 16 vCPUs (AMD EPYC, Intel Xeon)."]}